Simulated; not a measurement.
{"material": "Pnma Nb₂C(100) on R-3c TeO₃(10-11)", "family": "metals on semiconductors and insulators", "design": {"substrate": "TeO3", "film": "Nb2C", "fit": 1}, "method": "One abrupt interface between two stoichiometric slabs in vacuum, at 0 K, with the film strained to the substrate. Indices are on the axes of each space group's standard setting. Each crystal was relaxed beforehand in r²SCAN+rVV10 in VASP. The learned potential PET-MAD ranked its faces and endings, and with D3 chose the arrangement, and but for magnetic metals and some other magnets set the film's thinning and inner displacements and each slab's far face, which DFT holds as they are. r²SCAN+rVV10 in our DFT code (PAW, 480 eV, dipole correction) relaxed up to 6 Å on each side of the interface, and the same atoms of each slab alone, for up to three pairs of endings. The values are those of the pair with the highest work of separation less the cost of its two cuts, which is the potential's less what the bare slabs gain in DFT. Band edges are those of the unstrained bulk crystals in HSE06, plus any spin–orbit shift from r²SCAN in VASP, lined up by the atoms' potentials in each slab's middle, and followed to the interface along any field there.", "check_against_measurements": {"summary": "The barriers were compared with published measurements on 249 pairs, whatever face was measured and with a pair's two barriers related by its measured gap, and were 0.45 eV off for electrons and 0.53 for holes (root mean square), with the largest misses on wide gaps. Their differences between two substrates under one metal beat predicting none, though for electrons only narrowly without the gaps of over 5 eV, but those between two metals on one substrate didn't: they were 0.44 eV off against 0.38, though 70% of those measured at 0.2 eV or more had the right sign. The works were compared with those of 62 pairs, mostly from liquid drops on ceramics or glass and then raised by 28% (the median by which the solid metals' calculated surface energies exceed their liquids' measured surface tensions), and were 0.76 J/m² too high on average, most of all on nitrides, SiC and diamond, and their differences were worse than predicting none (1.04 against 0.54 J/m²). The dipole is unchecked. Where two metals' barriers were calculated to differ by 0.65 eV or more, the measured difference was typically a third of that, so a ranking of metals is the calculation's, and may not hold in real contacts. The 25 electron barriers that were calculated at 0.6 eV or less, with 1.5 eV or more for holes, were 0.5 eV too low on average. About a fifth of the library was added after this comparison: most of its magnets, ordered alloys and semimetals, every crystal of over 24 atoms, and those with Pr, Nd or a noble gas. Eleven electron barriers with those metals, seven of them Cr's, were then 0.77 eV off, or 0.43 without Cr on BN, which was 2.2 eV too low. Three more were stopped unfinished.", "properties": {"electron barrier": {"bar": "missed, with an error in a change of substrate of 0.63 eV, against a bar of 0.40 and 1.31 for predicting no change", "least_change_taken_as_resolved": "0.65 eV"}, "hole barrier": {"bar": "missed, with an error in a change of substrate of 0.80 eV, against a bar of 0.40 and 1.71 for predicting no change", "least_change_taken_as_resolved": "0.8 eV"}}, "failed": {"a barrier's change between two metals on one substrate": "an error of 0.44 eV, against a bar of 0.40 and 0.38 for predicting no change", "work of separation": "an error in a change of 1.04 J/m², against a bar of 0.45 and 0.54 for predicting no change"}}, "warnings": ["Nothing tests whether the two crystals would react, or whether this interface could be grown. Other faces, endings or oxygen contents can give very different values."], "caution": "Some of these results are doubtful; see the notes after them.", "substrate": {"formula": "TeO3", "space_group": "R-3c", "lattice_lengths_A": [4.883, 4.883, 13.041], "face": "(10-11)", "cells_in_the_ending": 2, "outer_planes_before_relaxing": "O, O₂ at 0.6 Å, Te₂ at 1.0 Å, O₂ at 1.4 Å", "hse06_gap_eV": 3.15, "r2scan_rvv10_gap_without_spin_orbit_coupling_eV": 2.13, "spin_orbit_coupling_included": true, "bare_ionisation_energy_eV": 10.9, "bare_electron_affinity_eV": 7.75}, "film": {"formula": "Nb2C", "space_group": "Pnma", "lattice_lengths_A": [10.951, 3.088, 4.964], "face": "(100)", "cells_in_the_ending": 1, "outer_planes_before_relaxing": "Nb, C at 0.9 Å, Nb at 1.7 Å, Nb at 2.7 Å", "note": "The lattice lengths are the unstrained crystal's, and the bare levels the strained film's.", "bare_work_function_eV": 3.51}, "fit": "3 cells of Nb₂C(100) on 2 of TeO₃(10-11), with [001] along [1-210], in 44.6 Å² and 126 atoms; the film is strained by −1.3% and −1.6% in the plane and +1.2% along its normal", "values": {"electron_barrier_eV": -0.31, "hole_barrier_eV": 3.46, "work_of_separation_J_per_m2": 5.74, "shortest_distance_across_A": 2.0, "interface_dipole_eV": -3.93}, "standard_errors": {"work_of_separation_J_per_m2": 0.02, "electron_barrier_eV": 0.31, "hole_barrier_eV": 0.31, "interface_dipole_eV": 0.31}, "definitions": {"electron_barrier_eV": "The substrate's conduction edge less the Fermi level.", "hole_barrier_eV": "The Fermi level less the substrate's valence edge.", "work_of_separation_J_per_m2": "The energy to part the interface into two relaxed slabs, with the film still strained.", "shortest_distance_across_A": "The shortest distance between an atom of the substrate and one of the film.", "interface_dipole_eV": "How far joining raises the film's levels against the substrate's, from where a common vacuum level puts them.", "standard_errors": "Rough allowances for tied endings, a field in a slab, charge in r²SCAN's bands or a semimetal's gap on the k-mesh. They aren't statistical, and leave out the method's own error."}, "search": ["the learned potential PET-MAD, with D3's dispersion, relaxed 48 placings of 2 pairs of endings, and has a work of separation of 6.16 J/m² for this one", "TeO₃(10-11) is made neutral by a partly filled outer plane, and ends, before relaxing and in 2 cells of its face, in O, O₂ at 0.6 Å, Te₂ at 1.0 Å, O₂ at 1.4 Å", "Nb₂C ends, before relaxing and in one cell of its face, in Nb, C at 0.9 Å, Nb at 1.7 Å, Nb at 2.7 Å"], "other_endings": ["in the same DFT with Nb₂C ending in another arrangement of the same planes, which ranks 0.14 J/m² behind: electron barrier −0.32 eV, hole barrier 3.47 eV, dipole −4.00 eV and work of separation 5.77 J/m² (its joined cell's furthest atom, of O, moved 2.61 Å; less sure, for charge in r²SCAN's own bands, a negative barrier, states deep in a bare slab's gap, a rearranged joined cell and a rearranged bare slab)", "another pair of endings ties with the first, in this ranking or in the potential's alone, so its values could have come first"], "bonding": "shortest distance across 2.00 Å (Nb–O, the film's atom first); contacts within 1.17 times their covalent radii and 0.7 Å of both atoms' shortest: Nb–O 13.4 per nm² at 2.00–2.19 Å", "structure": {"cell_A": [[4.883, 0.0, 0.0], [0.0, 9.14, 0.0], [0.0, 0.0, 50.4]], "symbols": "O O O Te Te O O O O O O Te Te O O O O O O Te Te O O O O O O Te Te O O O O O O Te Te O O O O O O Te Te O O O O O O Te Te O O O O O O Te Te O O O O O O Te Te O O O Nb C Nb Nb C Nb Nb C Nb Nb C Nb Nb C Nb Nb C Nb Nb C Nb Nb C Nb Nb C Nb Nb C Nb Nb C Nb Nb C Nb Nb C Nb Nb C Nb Nb C Nb Nb C Nb Nb C Nb Nb C Nb", "substrate_atoms": 72, "positions_from_the_learned_potential_A": [[0.32, 8.35, 7.18], [1.04, 1.89, 7.26], [4.72, 7.19, 7.53], [0.06, 0.93, 8.43], [2.39, 5.6, 8.46], [3.23, 0.05, 8.82], [0.84, 4.58, 8.77], [4.15, 2.49, 9.32], [1.75, 7.11, 9.38], [0.88, 0.4, 10.07], [3.33, 4.99, 9.97], [0.01, 3.9, 10.43], [2.48, 8.54, 10.5], [1.59, 2.91, 10.83], [4.04, 7.5, 10.84], [3.23, 0.86, 11.45], [0.74, 5.4, 11.39], [4.04, 3.31, 12.03], [1.6, 7.87, 12.05], [2.45, 2.3, 12.49], [0.01, 6.85, 12.48], [0.88, 1.29, 12.87], [3.32, 5.85, 12.88], [1.76, 3.76, 13.49], [4.2, 8.33, 13.49], [3.32, 1.66, 14.05], [0.88, 6.23, 14.05], [2.44, 5.23, 14.49], [4.88, 0.66, 14.49], [4.01, 4.23, 14.93], [1.56, 8.8, 14.93], [0.69, 2.13, 15.5], [3.13, 6.69, 15.5], [1.56, 4.59, 16.06], [4.01, 0.02, 16.06], [4.88, 3.59, 16.5], [2.44, 8.16, 16.5], [3.32, 2.59, 16.94], [0.88, 7.16, 16.94], [4.2, 5.06, 17.51], [1.76, 0.49, 17.51], [0.88, 2.96, 18.07], [3.32, 7.53, 18.07], [4.88, 6.53, 18.51], [2.44, 1.96, 18.51], [1.56, 5.53, 18.95], [4.01, 0.96, 18.95], [3.13, 3.43, 19.52], [0.69, 8.0, 19.52], [4.01, 5.91, 20.16], [1.57, 1.36, 20.16], [2.44, 4.89, 20.51], [0.01, 0.33, 20.51], [0.84, 3.89, 21.01], [3.28, 8.47, 20.95], [1.66, 6.31, 21.61], [4.13, 1.75, 21.64], [3.26, 4.27, 22.21], [0.85, 8.85, 22.18], [2.42, 7.81, 22.5], [4.84, 3.25, 22.56], [4.02, 6.78, 22.91], [1.56, 2.22, 23.02], [0.7, 4.64, 23.81], [3.2, 0.02, 23.71], [1.57, 7.22, 24.22], [4.02, 2.6, 24.3], [4.86, 6.24, 24.55], [2.45, 1.56, 24.55], [1.22, 5.96, 26.66], [1.23, 9.03, 26.71], [1.3, 2.92, 26.73], [3.3, 2.92, 43.22], [2.04, 1.4, 42.63], [0.78, 2.92, 41.75], [3.27, 1.4, 40.65], [4.54, 2.92, 39.81], [0.91, 1.4, 38.97], [3.35, 2.92, 37.94], [4.61, 1.4, 37.08], [0.98, 2.93, 36.19], [3.42, 1.4, 35.16], [2.17, 2.93, 34.28], [0.91, 1.4, 33.41], [3.34, 2.92, 32.38], [2.07, 1.4, 31.54], [0.81, 2.92, 30.68], [3.23, 1.4, 29.62], [4.42, 2.93, 28.77], [0.82, 1.4, 27.92], [3.3, 5.96, 43.22], [2.04, 4.44, 42.63], [0.78, 5.97, 41.75], [3.27, 4.44, 40.65], [4.54, 5.97, 39.81], [0.91, 4.44, 38.97], [3.35, 5.96, 37.94], [4.61, 4.45, 37.08], [0.98, 5.98, 36.19], [3.42, 4.45, 35.16], [2.17, 5.97, 34.28], [0.91, 4.44, 33.41], [3.34, 5.97, 32.38], [2.07, 4.45, 31.54], [0.81, 5.97, 30.68], [3.23, 4.45, 29.61], [4.42, 5.97, 28.77], [0.84, 4.43, 27.9], [3.3, 9.01, 43.22], [2.04, 7.49, 42.63], [0.78, 9.01, 41.75], [3.27, 7.49, 40.65], [4.54, 9.01, 39.81], [0.91, 7.49, 38.97], [3.35, 9.01, 37.94], [4.61, 7.5, 37.08], [0.98, 9.02, 36.19], [3.42, 7.5, 35.16], [2.17, 9.02, 34.28], [0.91, 7.49, 33.41], [3.34, 9.01, 32.38], [2.07, 7.49, 31.54], [0.81, 9.02, 30.68], [3.22, 7.49, 29.61], [4.42, 9.01, 28.78], [0.83, 7.51, 27.9]], "relaxed_positions_A": [[0.32, 8.35, 7.18], [1.04, 1.89, 7.26], [4.72, 7.19, 7.53], [0.06, 0.93, 8.43], [2.39, 5.6, 8.46], [3.23, 0.05, 8.82], [0.84, 4.58, 8.77], [4.15, 2.49, 9.32], [1.75, 7.11, 9.38], [0.88, 0.4, 10.07], [3.33, 4.99, 9.97], [0.01, 3.9, 10.43], [2.48, 8.54, 10.5], [1.59, 2.91, 10.83], [4.04, 7.5, 10.84], [3.23, 0.86, 11.45], [0.74, 5.4, 11.39], [4.04, 3.31, 12.03], [1.6, 7.87, 12.05], [2.45, 2.3, 12.49], [0.01, 6.85, 12.48], [0.88, 1.29, 12.87], [3.32, 5.85, 12.88], [1.76, 3.76, 13.49], [4.2, 8.33, 13.49], [3.32, 1.66, 14.05], [0.88, 6.23, 14.05], [2.44, 5.23, 14.49], [4.88, 0.66, 14.49], [4.01, 4.23, 14.93], [1.56, 8.8, 14.93], [0.69, 2.13, 15.5], [3.13, 6.69, 15.5], [1.56, 4.59, 16.06], [4.01, 0.02, 16.06], [4.88, 3.59, 16.5], [2.44, 8.16, 16.5], [3.32, 2.59, 16.94], [0.88, 7.16, 16.94], [4.2, 5.06, 17.51], [1.76, 0.49, 17.51], [0.88, 2.96, 18.07], [3.32, 7.53, 18.07], [4.88, 6.53, 18.51], [2.44, 1.96, 18.51], [1.56, 5.53, 18.95], [4.01, 0.96, 18.95], [3.13, 3.43, 19.52], [0.69, 8.0, 19.52], [4.01, 5.9, 20.11], [1.56, 1.36, 20.11], [2.44, 4.89, 20.53], [0.01, 0.33, 20.53], [0.87, 3.9, 21.06], [3.29, 8.5, 20.96], [1.7, 6.34, 21.57], [4.19, 1.77, 21.63], [3.29, 4.26, 22.18], [0.91, 8.85, 22.15], [2.47, 7.8, 22.52], [4.86, 3.27, 22.61], [4.02, 6.8, 22.89], [1.56, 2.24, 23.09], [0.66, 4.65, 23.83], [3.19, 0.06, 23.67], [1.59, 7.21, 24.17], [4.01, 2.6, 24.29], [4.88, 6.27, 24.63], [2.45, 1.55, 24.61], [1.09, 5.9, 26.38], [1.27, 9.02, 26.56], [1.48, 2.88, 26.65], [3.26, 2.9, 43.13], [2.01, 1.38, 42.54], [0.74, 2.9, 41.66], [3.23, 1.38, 40.56], [4.5, 2.9, 39.71], [0.87, 1.38, 38.88], [3.31, 2.9, 37.85], [4.57, 1.38, 36.99], [0.94, 2.91, 36.1], [3.38, 1.38, 35.07], [2.13, 2.91, 34.19], [0.87, 1.38, 33.32], [3.28, 2.91, 32.28], [2.03, 1.38, 31.43], [0.76, 2.9, 30.57], [3.22, 1.38, 29.5], [4.4, 2.92, 28.63], [0.81, 1.38, 27.81], [3.26, 5.95, 43.13], [2.01, 4.42, 42.54], [0.74, 5.95, 41.66], [3.23, 4.42, 40.56], [4.5, 5.95, 39.71], [0.87, 4.42, 38.88], [3.31, 5.94, 37.85], [4.57, 4.43, 36.99], [0.94, 5.96, 36.1], [3.38, 4.43, 35.07], [2.13, 5.95, 34.19], [0.87, 4.42, 33.32], [3.28, 5.95, 32.28], [2.02, 4.43, 31.43], [0.75, 5.95, 30.58], [3.19, 4.44, 29.48], [4.41, 5.96, 28.67], [0.78, 4.39, 27.8], [3.26, 8.99, 43.13], [2.01, 7.47, 42.54], [0.74, 8.99, 41.66], [3.23, 7.47, 40.56], [4.5, 8.99, 39.71], [0.87, 7.47, 38.88], [3.31, 8.99, 37.85], [4.57, 7.48, 36.99], [0.94, 9.0, 36.1], [3.38, 7.48, 35.07], [2.13, 9.0, 34.19], [0.87, 7.47, 33.32], [3.28, 9.0, 32.28], [2.02, 7.47, 31.44], [0.76, 9.0, 30.58], [3.18, 7.46, 29.5], [4.41, 8.97, 28.68], [0.76, 7.51, 27.83]], "largest_force_eV_per_A": 0.073}, "notes_on_the_results": {"known_limit": "The crystals have begun to react or mix, which the values include, where atoms have lost at least half of their shortest bonds to their own crystal and are bonded to the other: 2 O of TeO₃ (from Te to Nb). Against measurements of liquid metals on crystals with a gap, this method's works of separation did worse than predicting no change. They are those of ideal, clean faces, and can be many times the measured ones, above all on diamond, SiC and nitrides. Our DFT code often warns that a k-mesh, which is shifted off Γ, lacks the crystal's symmetry. For 107 bulk crystals with that warning, the HSE06 gaps were within 0.1 eV of VASP's. Its effect on the slabs is untested.", "warnings": ["Alone, the slab of TeO₃ carries a field, by which its bare levels were moved 0.43 eV.", "Alone, the slab of TeO₃ has states deep in its gap, as a face that isn't fully reconstructed does. Its bare levels, the dipole and the work may therefore be far from a real surface's.", "The Fermi level has reached r²SCAN's own conduction band, whose carriers hold it back, so the barriers are less sure. The edges are read just behind the relaxed atoms.", "A negative barrier's size isn't reliable, since the edges were corrected after the charge had settled, and the k-mesh misses the band's extremum. It means that there is little or no barrier, and that the other is about the gap.", "The joined cell has rearranged, moving an atom of O in TeO₃ by 2.7 Å, and another search could end elsewhere.", "Alone, the slab of TeO₃ has rearranged, moving an atom of O by 1.8 Å. Its bare levels are that slab's, and the work is measured against it."]}, "run_times": ["structure search with the learned potential PET-MAD and D3 (126 atoms): 492 s on 16 vCPUs (AMD EPYC).", "r²SCAN+rVV10 potentials and edges of a bulk crystal in our DFT code (8 atoms): 7 s on 16 vCPUs (Intel Xeon).", "HSE06 band edges of a bulk crystal in our DFT code (8 atoms): 11 s on 16 vCPUs (AMD EPYC).", "r²SCAN+rVV10 relaxation of a slab in our DFT code, 5 runs (54 to 126 atoms): 46 to 588 s each on 16 vCPUs (AMD EPYC, Intel Xeon).", "r²SCAN+rVV10 single point of a slab in our DFT code, 5 runs (54 to 126 atoms): 43 to 620 s each on 16 vCPUs (Intel Xeon)."]}